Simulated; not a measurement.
{"what": "the Zr 3d XPS line, atom by atom", "series": ["the Zr 3d line in this stack, by the atom's bonds and depth, with typical atoms of the commonest and the most unlike bondings", "the core lines of monoclinic HfO₂(001) on amorphous SiO₂ and of stacks of the same bonding, by the share of Zr among Hf and Zr"], "stack": "monoclinic ZrO₂(001) on amorphous SiO₂", "model": "The clean cell has 267 atoms and is 11.6 × 11.7 Å in the plane. It repeats 13 Å of monoclinic ZrO₂ and 14 Å of amorphous SiO₂, with no vacuum. The periodic stack has 13 Å of monoclinic ZrO₂(001), at its own lattice, and 14 Å of amorphous SiO₂, with two abrupt interfaces and no hydrogen. The glass was melted and quenched between the crystal's faces, with springs to keep the crystal whole, on the learned potential NEP89, and then annealed on the learned potential PET-MAD, while a restraint kept the layers from polarising along the normal. This one was chosen from 8 that r²SCAN relaxed, by their energies, gaps, built-in fields and odd coordinations. It was made with Hf, of which Zr then replaced all. r²SCAN aged it by keeping whichever of 419 local disturbances lowered it, and relaxed its atoms and its period. It is one model of many possible local structures.", "method": "XPS binding energies by ΔSCF in VASP 6.6.1, with plane waves to 420 eV and PAW potentials, in the screened hybrid HSE06, the meta-GGA r²SCAN and the GGA PBEsol, each self-consistent. A binding energy is the total energy with one core electron taken from one atom, less the ground state's, with the atoms held. The valence electrons relax about the hole. The hole is spherical and has no spin, and the other core electrons are frozen, so there are no multiplets, spin–orbit splittings, satellites or widths. The structures were relaxed beforehand in our DFT code's HSE06. The runs have the one k-point (¼, ¼, ¼). The electron leaves the cell, and the hole's periodic images are removed by this study's own solution of Komsa and Pasquarello's model, with the layers' calculated optical permittivities. That leaves a lone hole at its nearest interface, with the thick layer on each side going on for ever, and with any layer of under 8.5 Å between them as it is. No layer has free carriers. The PAW files are O, Si_GW and Zr_sv. VASP's warning from BRMIX comes once, as a charged cell's run starts from neutral atoms' densities, and is harmless there. Where mixing didn't settle, a run went on by direct minimisation, and any error from FEXCP is that first try's.", "known_errors": "Against measurements, this study's HSE06 values (r²SCAN's at metals) were off on average by 0.32 eV (28.4%) in 55 shifts of atoms at interfaces or defects (with the right sign in 50 of the 51 of 0.3 eV or more), 0.33 eV (12.1%) in 16 shifts between layers (with the right sign in 16 of the 16 of 0.3 eV or more) and 0.42 eV (42% of a typical shift of 1 eV) in 38 lines counted from another element's or from a metal's Fermi level. Our marks are 25% with nine right signs in ten for each of the first two groups, and 0.5 eV for the third. By those, the first misses. Without GeO₂'s values, whose miss led us to change Ge's PAW file, the first group was 0.29 eV (26.6%) off, and the first misses. 49 more measured values have no calculated one. A measured peak's assignment to a bonding is itself often inferred, and some were measured on another shell, as Ga's and Ge's 3d. As a test of the frozen core, HSE06's shifts between gas molecules were set against all-electron ΔSCF in PySCF: Zr 3d was, in one shift, 0.09 eV (4%) too large. In r²SCAN, a cell of twice the area moved six shifts in three clean stacks by up to 0.04 eV (4% of a shift of 1 eV), and a 4 × 4 mesh of k-points by up to 0.01. A shift between two layers includes this model's interface dipole. Its error can only be judged from the band offsets, which have the functional's own error too.", "conventions": "A shift is positive where the binding energy is higher, and counts from a layer's mean line in the clean stack: Zr 3d from that of the monoclinic ZrO₂. A mean line is that of the layer's regular inner atoms, with their mean initial state and the mean screening of up to three of them. A shift's initial-state part is that of the core's Kohn–Sham level in the ground state, and its final-state part is the rest, which comes from how the hole is screened. Each binding energy is calculated as a difference from the same line in a gas. A shift uses no measured value. The valence edge of monoclinic ZrO₂ is its bulk's, at the layer's middle in the clean stack, in each functional's own bands, and a crystal's includes spin–orbit coupling. Its distance from this cell's last filled level is our DFT code's, with r²SCAN's for PBEsol. A measurement from the Fermi level is higher by that level's height over the edge. An IAO charge is an atom's charge in our DFT code's intrinsic atomic orbitals, in HSE06, without the hole. Atoms keep their numbers in the clean stack. A depth counts from the plane that divides two layers, which an interface's own atoms can lie on either side of. Interface 1 is monoclinic ZrO₂(001) under amorphous SiO₂. Interface 2 is monoclinic ZrO₂(001) over amorphous SiO₂.", "mean_lines": [{"line": "Zr 3d", "layer": "monoclinic ZrO₂", "inner_atoms": 30, "of_which_a_hole_counts_in_the_mean": 3, "shift_eV": "the zero", "Zr 3d binding energy from the valence edge of monoclinic ZrO₂, less that of gaseous ZrF₄ from the vacuum, eV": {"HSE06": -11.96, "r²SCAN": -11.21, "PBEsol": -10.92}, "standard_deviation_of_their_initial_state_shifts_in_PBEsol_eV": 0.08, "slope_of_the_layer's_initial_state_shifts_along_z_in_PBEsol_eV_per_nm": 0.04, "part of the line that is screening by the other layers, in the continuum model, eV": 0.05}], "atoms_with_a_hole": [{"atom": "Zr29", "place": "6.3 Å into the monoclinic ZrO₂ from interface 1", "bonds_angstrom": {"O51": 2.062, "O56": 2.069, "O81": 2.116, "O70": 2.177, "O76": 2.185, "O69": 2.187, "O79": 2.254}, "iao_charge": 1.59, "Zr 3d shift, eV": {"HSE06": -0.07, "r²SCAN": -0.06, "PBEsol": -0.06}, "parts_of_PBEsol's_shift_eV": {"initial_state": -0.07, "final_state": 0.01}}, {"atom": "Zr27", "place": "6.3 Å into the monoclinic ZrO₂ from interface 1", "bonds_angstrom": {"O53": 2.048, "O52": 2.065, "O67": 2.143, "O64": 2.176, "O89": 2.195, "O74": 2.252, "O73": 2.265}, "iao_charge": 1.6, "Zr 3d shift, eV": {"HSE06": 0.06, "r²SCAN": 0.06, "PBEsol": 0.05}, "parts_of_PBEsol's_shift_eV": {"initial_state": 0.06, "final_state": -0.01}}, {"atom": "Zr47", "place": "0.6 Å into the monoclinic ZrO₂ from interface 1", "bonds_angstrom": {"O241": 1.946, "O245": 2.013, "O129": 2.138, "O138": 2.235, "O117": 2.288, "O265": 2.427, "O105": 2.678}, "iao_charge": 1.69, "Zr 3d shift, eV": {"HSE06": 0.18, "r²SCAN": 0.18, "PBEsol": 0.18}, "parts_of_PBEsol's_shift_eV": {"initial_state": 0.04, "final_state": 0.14}}, {"atom": "Zr2", "place": "1.3 Å into the monoclinic ZrO₂ from interface 2", "bonds_angstrom": {"O143": 1.88, "O123": 1.975, "O119": 2.088, "O193": 2.195, "O102": 2.217}, "iao_charge": 1.61, "Zr 3d shift, eV": {"HSE06": -0.11, "r²SCAN": -0.11, "PBEsol": -0.08}, "parts_of_PBEsol's_shift_eV": {"initial_state": -0.27, "final_state": 0.19}}, {"atom": "Zr7", "place": "1.7 Å into the monoclinic ZrO₂ from interface 2", "bonds_angstrom": {"O131": 1.913, "O125": 2.015, "O99": 2.095, "O258": 2.125, "O119": 2.204, "O103": 2.219}, "iao_charge": 1.56, "Zr 3d shift, eV": {"HSE06": -0.3, "r²SCAN": -0.27, "PBEsol": -0.26}, "parts_of_PBEsol's_shift_eV": {"initial_state": -0.46, "final_state": 0.2}}, {"atom": "Zr23", "place": "6.3 Å into the monoclinic ZrO₂ from interface 2", "bonds_angstrom": {"O52": 2.066, "O59": 2.074, "O82": 2.099, "O69": 2.144, "O61": 2.15, "O79": 2.267, "O77": 2.345}, "iao_charge": 1.6, "Zr 3d shift, eV": {"HSE06": 0.0, "r²SCAN": 0.0, "PBEsol": 0.0}, "parts_of_PBEsol's_shift_eV": {"initial_state": 0.01, "final_state": -0.01}}], "agreement_of_the_functionals_on_those_shifts": {"margin": 0.1, "all methods": {"on_each_atom's_sign": {"agree": 2, "disagree": 0, "too_close_to_tell": 4}, "on_each_pair's_order": {"agree": 11, "disagree": 0, "too_close_to_tell": 4}}, "r²SCAN against HSE06": {"on_each_atom's_sign": {"agree": 3, "disagree": 0, "too_close_to_tell": 3}, "on_each_pair's_order": {"agree": 12, "disagree": 0, "too_close_to_tell": 3}, "mean_difference": 0.00667, "mean_absolute_difference_as_percent_of_the_mean_size": 5.6, "mean_absolute_difference_in_changes_between_atoms_as_percent_of_their_mean_size": 6.0}, "PBEsol against HSE06": {"on_each_atom's_sign": {"agree": 2, "disagree": 0, "too_close_to_tell": 4}, "on_each_pair's_order": {"agree": 11, "disagree": 0, "too_close_to_tell": 4}, "mean_difference": 0.0117, "mean_absolute_difference_as_percent_of_the_mean_size": 12.5, "mean_absolute_difference_in_changes_between_atoms_as_percent_of_their_mean_size": 11.7}}, "PBEsol's initial-state shifts of all the Zr atoms, with no hole": [{"layer": "monoclinic ZrO₂", "bonded_to": "five O", "atoms": 1, "mean_eV": -0.27}, {"layer": "monoclinic ZrO₂", "bonded_to": "six O", "atoms": 4, "mean_eV": -0.25, "range_eV": [-0.46, 0.17]}, {"layer": "monoclinic ZrO₂", "bonded_to": "seven O", "atoms": 45, "mean_eV": 0.01, "range_eV": [-0.33, 0.54]}], "median minutes for one hole on 32 CPUs, with each functional starting from the last one's orbitals": {"PBEsol": 6.3, "r²SCAN": 8.9, "HSE06": 37.5}, "run_times": ["single points of the ground state in VASP, in PBEsol, then r²SCAN, then HSE06 (267 atoms): 4,147 s on 32 vCPUs (AMD EPYC).", "single points with a core hole in VASP, in PBEsol, then r²SCAN, then HSE06, 6 runs (267 atoms): 2,997 to 3,988 s each on 32 vCPUs (AMD EPYC)."]}